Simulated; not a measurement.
{"material": "P6₃mc BeO(11-20) on P-62m CaAgP(10-10)", "family": "junctions of semiconductors and insulators", "design": {"substrate": "CaAgP", "film": "BeO", "fit": 1}, "method": "One abrupt interface between two stoichiometric slabs in vacuum, at 0 K, with the film strained to the substrate. Indices are on the axes of each space group's standard setting. Each crystal was relaxed beforehand in r²SCAN+rVV10 in VASP. The learned potential PET-MAD ranked its faces and endings, and with D3 chose the arrangement, and but for magnetic metals and some other magnets set the film's thinning and inner displacements and each slab's far face, which DFT holds as they are. r²SCAN+rVV10 in our DFT code (PAW, 480 eV, dipole correction) relaxed up to 6 Å on each side of the interface, and the same atoms of each slab alone, for up to three pairs of endings. The values are those of the pair with the highest work of separation less the cost of its two cuts, which is the potential's less what the bare slabs gain in DFT. Band edges are those of the unstrained bulk crystals in HSE06, plus any spin–orbit shift from r²SCAN in VASP, lined up by the atoms' potentials in each slab's middle, and followed to the interface along any field there.", "check_against_measurements": {"summary": "The valence offsets were compared with published measurements on 103 pairs, whatever face was measured, and the conduction offsets on 40, many of them derived from measured gaps. They were 0.91 and 0.93 eV off (root mean square). Half of the valence offsets were within 0.38 eV, but 19 missed by over 1 eV, and the worst by 3.9 eV. Sorted afterwards, those with a face that is said to be made neutral by a partly filled plane, or with a warning of a field, did no better than predicting no change, and those with a gap of over 6 eV were about 1.2 eV off. The work and the dipole are unchecked. About a fifth of the library was added after this comparison: most of its magnets, ordered alloys and semimetals, every crystal of over 24 atoms, and those with Pr, Nd or a noble gas.", "properties": {"valence offset": {"bar": "missed, with a mean error in a change of 0.92 eV, against a bar of 0.35 and 1.76 for predicting no change", "least_change_taken_as_resolved": "0.95 eV"}, "conduction offset": {"bar": "missed, with a mean error in a change of 0.70 eV, against a bar of 0.35 and 1.42 for predicting no change", "least_change_taken_as_resolved": "0.95 eV"}}}, "warnings": ["Nothing tests how far the two crystals would react in time, or whether this interface could be grown. Other faces, endings or oxygen contents can give very different values."], "substrate": {"formula": "CaAgP", "space_group": "P-62m", "lattice_lengths_A": [7.004, 7.004, 4.173], "face": "(10-10)", "cells_in_the_ending": 1, "outer_planes_before_relaxing": "CaAgP, Ag at 1.5 Å, P at 2.0 Å, Ca at 2.5 Å", "on_the_relaxed_bare_face": "each element's outermost atom lies at a depth of 0.0 Å for Ca, 0.0 Å for P and 0.2 Å for Ag", "hse06_gap_eV": 0.14, "r2scan_rvv10_gap_without_spin_orbit_coupling_eV": 0.08, "spin_orbit_coupling_included": true, "bare_ionisation_energy_eV": 3.31, "bare_electron_affinity_eV": 3.17}, "film": {"formula": "BeO", "space_group": "P6_3mc", "lattice_lengths_A": [2.689, 2.689, 4.366], "face": "(11-20)", "cells_in_the_ending": 1, "outer_planes_before_relaxing": "Be₂O₂, Be₂O₂ at 1.3 Å, Be₂O₂ at 2.7 Å", "on_the_relaxed_bare_face": "each element's outermost atom lies at a depth of 0.0 Å for O and 0.2 Å for Be", "note": "The lattice lengths are the unstrained crystal's, and the bare levels the strained film's.", "hse06_gap_eV": 9.59, "r2scan_rvv10_gap_without_spin_orbit_coupling_eV": 8.51, "spin_orbit_coupling_included": false, "bare_ionisation_energy_eV": 8.48, "bare_electron_affinity_eV": -1.11}, "fit": "3 cells of BeO(11-20) on 2 of CaAgP(10-10), with [0001] along [0001], in 58.5 Å² and 216 atoms; the film is strained by +0.3% and −4.4% in the plane and +1.0% along its normal", "values": {"valence_offset_eV": -5.27, "conduction_offset_eV": 4.18, "work_of_separation_J_per_m2": 0.61, "shortest_distance_across_A": 2.29, "interface_dipole_eV": -0.1, "alignment": "straddling (type I), with the lower conduction edge in CaAgP and the higher valence edge in CaAgP"}, "standard_errors": {}, "definitions": {"valence_offset_eV": "The film's valence edge less the substrate's.", "conduction_offset_eV": "The film's conduction edge less the substrate's.", "work_of_separation_J_per_m2": "The energy to part the interface into two relaxed slabs, with the film still strained.", "shortest_distance_across_A": "The shortest distance between an atom of the substrate and one of the film.", "interface_dipole_eV": "How far joining raises the film's levels against the substrate's, from where a common vacuum level puts them."}, "search": ["the learned potential PET-MAD, with D3's dispersion, relaxed 30 placings of 3 pairs of endings, and has a work of separation of 0.89 J/m² for this one", "CaAgP ends, before relaxing and in one cell of its face, in CaAgP, Ag at 1.5 Å, P at 2.0 Å, Ca at 2.5 Å", "BeO ends, before relaxing and in one cell of its face, in Be₂O₂, Be₂O₂ at 1.3 Å, Be₂O₂ at 2.7 Å"], "other_endings": ["in the same DFT with CaAgP ending in Ca, P at 0.5 Å, Ag at 1.0 Å, CaAgP at 2.5 Å, which ranks 0.05 J/m² behind: valence offset −5.65 eV, conduction offset +3.80 eV, dipole +0.29 eV and work of separation 0.54 J/m², with a bare ionisation energy of 2.54 eV for CaAgP and Be–P nearest across (its joined cell's furthest atom, of Be, moved 0.52 Å)", "in the same DFT with CaAgP ending in Ag, P at 0.5 Å, Ca at 1.0 Å, Ca at 2.0 Å, which ranks 0.10 J/m² behind: valence offset −5.32 eV, conduction offset +4.13 eV, dipole −0.49 eV and work of separation 0.51 J/m², with a bare ionisation energy of 3.66 eV for CaAgP and O–Ag nearest across (its joined cell's furthest atom, of Ag, moved 0.41 Å)"], "bonding": "shortest distance across 2.29 Å (Be–P, the film's atom first); contacts within 1.17 times their covalent radii and 0.7 Å of both atoms' shortest: Be–P 1.7 per nm² at 2.29 Å, O–Ca 3.4 per nm² at 2.40–2.67 Å, Be–Ca 1.7 per nm² at 2.82 Å", "structure": {"cell_A": [[4.173, 0.0, 0.0], [0.0, 14.008, 0.0], [0.0, 0.0, 53.76]], "symbols": "Ag P Ca Ca P Ag Ca Ag P Ag P Ca Ca P Ag Ca Ag P Ag P Ca Ca P Ag Ca Ag P Ag P Ca Ca P Ag Ca Ag P Ag P Ca Ca P Ag Ca Ag P Ag P Ca Ca P Ag Ca Ag P Ag P Ca Ca P Ag Ca Ag P Ag P Ca Ca P Ag Ca Ag P Be Be O O Be Be O O Be Be O O Be Be O O Be Be O O Be Be O O Be Be O O Be Be O O Be Be O O Be Be O O Be Be O O Be Be O O Be Be O O Be Be O O Be Be O O Be Be O O Be Be O O Be Be O O Be Be O O Be Be O O Be Be O O Be Be O O Be Be O O Be Be O O Be Be O O Be Be O O Be Be O O Be Be O O Be Be O O Be Be O O Be Be O O Be Be O O Be Be O O Be Be O O Be Be O O Be Be O O", "substrate_atoms": 72, "positions_from_the_learned_potential_A": [[2.09, 1.21, 7.05], [2.09, 3.64, 7.31], [0.0, 5.49, 7.57], [4.17, 2.21, 8.85], [2.09, 6.98, 9.25], [2.08, 4.42, 9.8], [4.17, 6.4, 11.27], [2.09, 1.75, 11.3], [0.0, 3.53, 11.37], [2.09, 4.38, 12.81], [2.09, 0.0, 13.31], [0.0, 2.06, 13.79], [0.0, 5.56, 14.85], [2.09, 3.5, 15.33], [2.09, 0.88, 15.83], [0.0, 2.89, 17.36], [2.09, 5.25, 17.36], [0.0, 7.0, 17.36], [2.09, 0.88, 18.88], [2.09, 3.5, 19.38], [0.0, 5.56, 19.86], [0.0, 2.06, 20.92], [2.09, 7.0, 21.4], [2.09, 4.38, 21.9], [0.0, 6.39, 23.42], [2.09, 1.74, 23.42], [0.0, 3.5, 23.42], [2.08, 4.37, 24.92], [2.08, 13.98, 25.36], [4.17, 2.0, 25.95], [4.17, 5.56, 26.89], [2.07, 3.52, 27.46], [2.08, 0.97, 27.91], [4.14, 3.03, 29.46], [2.09, 5.44, 29.17], [4.16, 0.2, 29.14], [2.09, 8.21, 7.05], [2.09, 10.65, 7.31], [0.0, 12.49, 7.57], [4.17, 9.22, 8.85], [2.09, 13.98, 9.25], [2.08, 11.42, 9.8], [4.17, 13.41, 11.27], [2.09, 8.76, 11.3], [0.0, 10.53, 11.37], [2.09, 11.39, 12.81], [2.09, 7.0, 13.31], [0.0, 9.06, 13.79], [0.0, 12.56, 14.85], [2.09, 10.51, 15.33], [2.09, 7.88, 15.83], [0.0, 9.89, 17.36], [2.09, 12.25, 17.36], [0.0, 14.01, 17.36], [2.09, 7.88, 18.88], [2.09, 10.51, 19.38], [0.0, 12.56, 19.86], [0.0, 9.06, 20.92], [2.09, 14.01, 21.4], [2.09, 11.39, 21.9], [0.0, 13.4, 23.42], [2.09, 8.75, 23.42], [0.0, 10.51, 23.42], [2.08, 11.37, 24.92], [2.09, 7.02, 25.41], [0.0, 9.05, 25.97], [4.17, 12.56, 26.92], [2.08, 10.49, 27.63], [2.09, 7.92, 28.02], [4.17, 9.73, 29.59], [2.08, 12.51, 29.24], [0.01, 6.86, 29.41], [3.87, 0.43, 46.53], [1.78, 11.01, 46.53], [2.38, 0.27, 46.71], [0.29, 11.17, 46.71], [3.96, 11.96, 45.41], [1.88, 13.48, 45.41], [2.36, 11.94, 45.38], [0.28, 13.51, 45.38], [3.96, 0.28, 44.0], [1.88, 11.16, 44.0], [2.36, 0.26, 44.02], [0.27, 11.17, 44.02], [3.97, 11.95, 42.67], [1.88, 13.5, 42.67], [2.36, 11.94, 42.67], [0.28, 13.5, 42.67], [3.97, 0.27, 41.31], [1.88, 11.17, 41.31], [2.36, 0.27, 41.31], [0.28, 11.17, 41.31], [3.97, 11.95, 39.95], [1.88, 13.5, 39.95], [2.36, 11.94, 39.95], [0.28, 13.5, 39.95], [3.97, 0.27, 38.59], [1.88, 11.17, 38.59], [2.36, 0.27, 38.59], [0.28, 11.17, 38.59], [3.97, 11.95, 37.24], [1.88, 13.5, 37.24], [2.36, 11.94, 37.24], [0.28, 13.5, 37.24], [3.96, 0.28, 35.92], [1.88, 11.16, 35.91], [2.37, 0.28, 35.89], [0.28, 11.15, 35.89], [3.96, 11.95, 34.6], [1.87, 13.49, 34.59], [2.36, 11.94, 34.53], [0.28, 13.5, 34.58], [3.98, 0.27, 33.23], [1.87, 11.15, 33.18], [2.38, 0.26, 33.2], [0.28, 11.17, 33.2], [3.87, 12.14, 32.13], [1.8, 13.36, 32.05], [2.39, 11.93, 31.81], [0.32, 13.49, 31.97], [3.87, 9.77, 46.53], [1.78, 6.34, 46.53], [2.38, 9.61, 46.71], [0.29, 6.5, 46.71], [3.96, 7.29, 45.41], [1.88, 8.81, 45.41], [2.36, 7.27, 45.38], [0.28, 8.84, 45.38], [3.96, 9.62, 44.0], [1.88, 6.49, 44.0], [2.36, 9.6, 44.02], [0.27, 6.5, 44.02], [3.97, 7.28, 42.67], [1.88, 8.83, 42.67], [2.36, 7.27, 42.67], [0.28, 8.84, 42.67], [3.97, 9.61, 41.31], [1.88, 6.5, 41.31], [2.36, 9.61, 41.31], [0.28, 6.5, 41.31], [3.97, 7.28, 39.95], [1.88, 8.83, 39.95], [2.36, 7.27, 39.95], [0.28, 8.84, 39.95], [3.97, 9.61, 38.59], [1.88, 6.5, 38.59], [2.36, 9.61, 38.59], [0.28, 6.5, 38.59], [3.97, 7.28, 37.24], [1.88, 8.83, 37.24], [2.36, 7.27, 37.24], [0.28, 8.84, 37.24], [3.97, 9.6, 35.89], [1.88, 6.5, 35.89], [2.37, 9.6, 35.88], [0.27, 6.5, 35.85], [3.96, 7.27, 34.49], [1.87, 8.81, 34.57], [2.36, 7.26, 34.51], [0.27, 8.83, 34.5], [3.95, 9.63, 33.16], [1.88, 6.51, 33.11], [2.36, 9.62, 33.19], [0.28, 6.52, 33.05], [3.9, 7.37, 31.68], [1.74, 8.67, 32.13], [2.37, 7.35, 31.85], [0.29, 8.95, 31.76], [3.87, 5.1, 46.53], [1.78, 1.67, 46.53], [2.38, 4.94, 46.71], [0.29, 1.83, 46.71], [3.96, 2.62, 45.41], [1.88, 4.15, 45.41], [2.36, 2.6, 45.38], [0.28, 4.17, 45.38], [3.96, 4.95, 44.0], [1.88, 1.82, 44.0], [2.36, 4.93, 44.02], [0.27, 1.84, 44.02], [3.97, 2.61, 42.67], [1.88, 4.16, 42.67], [2.36, 2.6, 42.67], [0.28, 4.17, 42.67], [3.97, 4.94, 41.31], [1.88, 1.83, 41.31], [2.36, 4.94, 41.31], [0.28, 1.83, 41.31], [3.97, 2.61, 39.95], [1.88, 4.16, 39.95], [2.36, 2.6, 39.95], [0.28, 4.17, 39.95], [3.97, 4.94, 38.59], [1.88, 1.83, 38.59], [2.36, 4.94, 38.59], [0.28, 1.83, 38.59], [3.97, 2.61, 37.24], [1.88, 4.16, 37.24], [2.36, 2.6, 37.24], [0.28, 4.17, 37.24], [3.97, 4.96, 35.89], [1.88, 1.83, 35.91], [2.36, 4.94, 35.87], [0.28, 1.84, 35.89], [3.97, 2.63, 34.6], [1.88, 4.17, 34.55], [2.37, 2.61, 34.52], [0.28, 4.18, 34.49], [3.97, 4.99, 33.1], [1.89, 1.79, 33.18], [2.37, 4.93, 33.12], [0.3, 1.81, 33.24], [3.85, 2.73, 32.2], [1.79, 3.98, 32.03], [2.4, 2.58, 31.81], [0.3, 4.06, 31.77]], "relaxed_positions_A": [[2.09, 1.21, 7.05], [2.09, 3.64, 7.31], [0.0, 5.49, 7.57], [4.17, 2.21, 8.85], [2.09, 6.98, 9.25], [2.08, 4.42, 9.8], [4.17, 6.4, 11.27], [2.09, 1.75, 11.3], [0.0, 3.53, 11.37], [2.09, 4.38, 12.81], [2.09, 0.0, 13.31], [0.0, 2.06, 13.79], [0.0, 5.56, 14.85], [2.09, 3.5, 15.33], [2.09, 0.88, 15.83], [0.0, 2.89, 17.36], [2.09, 5.25, 17.36], [0.0, 7.0, 17.36], [2.09, 0.88, 18.88], [2.09, 3.5, 19.38], [0.0, 5.56, 19.86], [0.0, 2.06, 20.92], [2.09, 7.0, 21.4], [2.09, 4.38, 21.9], [0.0, 6.39, 23.42], [2.09, 1.74, 23.42], [0.0, 3.5, 23.42], [2.08, 4.38, 24.91], [2.08, 13.98, 25.38], [4.16, 2.01, 25.94], [4.17, 5.56, 26.91], [2.07, 3.51, 27.47], [2.07, 0.96, 27.89], [4.15, 2.99, 29.42], [2.1, 5.42, 29.2], [4.15, 0.19, 29.24], [2.09, 8.21, 7.05], [2.09, 10.65, 7.31], [0.0, 12.49, 7.57], [4.17, 9.22, 8.85], [2.09, 13.98, 9.25], [2.08, 11.42, 9.8], [4.17, 13.41, 11.27], [2.09, 8.76, 11.3], [0.0, 10.53, 11.37], [2.09, 11.39, 12.81], [2.09, 7.0, 13.31], [0.0, 9.06, 13.79], [0.0, 12.56, 14.85], [2.09, 10.51, 15.33], [2.09, 7.88, 15.83], [0.0, 9.89, 17.36], [2.09, 12.25, 17.36], [0.0, 14.01, 17.36], [2.09, 7.88, 18.88], [2.09, 10.51, 19.38], [0.0, 12.56, 19.86], [0.0, 9.06, 20.92], [2.09, 14.01, 21.4], [2.09, 11.39, 21.9], [0.0, 13.4, 23.42], [2.09, 8.75, 23.42], [0.0, 10.51, 23.42], [2.08, 11.38, 24.92], [2.09, 7.03, 25.44], [0.0, 9.07, 25.95], [4.17, 12.57, 26.95], [2.09, 10.47, 27.62], [2.1, 7.92, 28.02], [4.19, 9.75, 29.56], [2.06, 12.52, 29.23], [0.02, 6.86, 29.47], [3.88, 0.44, 46.62], [1.79, 11.01, 46.62], [2.39, 0.28, 46.81], [0.3, 11.18, 46.81], [3.97, 11.97, 45.5], [1.89, 13.49, 45.5], [2.37, 11.94, 45.47], [0.29, 13.52, 45.47], [3.97, 0.29, 44.09], [1.88, 11.17, 44.09], [2.37, 0.27, 44.11], [0.28, 11.18, 44.11], [3.98, 11.95, 42.76], [1.89, 13.51, 42.76], [2.37, 11.95, 42.76], [0.28, 13.51, 42.76], [3.98, 0.28, 41.4], [1.89, 11.17, 41.4], [2.37, 0.28, 41.4], [0.28, 11.18, 41.4], [3.98, 11.95, 40.04], [1.89, 13.51, 40.04], [2.37, 11.95, 40.04], [0.28, 13.51, 40.04], [3.98, 0.28, 38.69], [1.89, 11.17, 38.69], [2.37, 0.28, 38.69], [0.28, 11.18, 38.69], [3.98, 11.95, 37.33], [1.89, 13.51, 37.33], [2.37, 11.95, 37.33], [0.28, 13.51, 37.33], [3.98, 0.29, 35.99], [1.89, 11.17, 35.98], [2.37, 0.29, 35.99], [0.28, 11.16, 35.99], [3.98, 11.95, 34.66], [1.89, 13.51, 34.65], [2.37, 11.95, 34.63], [0.29, 13.51, 34.68], [3.99, 0.27, 33.3], [1.88, 11.17, 33.25], [2.39, 0.27, 33.28], [0.28, 11.18, 33.29], [3.89, 12.12, 32.17], [1.83, 13.38, 32.07], [2.41, 11.94, 31.92], [0.34, 13.48, 32.07], [3.88, 9.78, 46.62], [1.79, 6.34, 46.62], [2.39, 9.62, 46.81], [0.3, 6.51, 46.81], [3.97, 7.3, 45.5], [1.89, 8.82, 45.5], [2.37, 7.27, 45.47], [0.29, 8.85, 45.47], [3.97, 9.62, 44.09], [1.88, 6.5, 44.09], [2.37, 9.61, 44.11], [0.28, 6.51, 44.11], [3.98, 7.28, 42.76], [1.89, 8.84, 42.76], [2.37, 7.28, 42.76], [0.28, 8.84, 42.76], [3.98, 9.62, 41.4], [1.89, 6.5, 41.4], [2.37, 9.62, 41.4], [0.28, 6.51, 41.4], [3.98, 7.28, 40.04], [1.89, 8.84, 40.04], [2.37, 7.28, 40.04], [0.28, 8.84, 40.04], [3.98, 9.62, 38.69], [1.89, 6.5, 38.69], [2.37, 9.62, 38.69], [0.28, 6.51, 38.69], [3.98, 7.28, 37.33], [1.89, 8.84, 37.33], [2.37, 7.28, 37.33], [0.28, 8.84, 37.33], [3.98, 9.6, 35.96], [1.89, 6.51, 35.95], [2.37, 9.61, 35.97], [0.28, 6.51, 35.95], [3.97, 7.27, 34.54], [1.89, 8.82, 34.64], [2.37, 7.26, 34.6], [0.28, 8.84, 34.59], [3.96, 9.63, 33.22], [1.89, 6.52, 33.16], [2.36, 9.63, 33.28], [0.28, 6.52, 33.14], [3.91, 7.4, 31.68], [1.76, 8.71, 32.16], [2.38, 7.37, 31.94], [0.3, 8.98, 31.82], [3.88, 5.11, 46.62], [1.79, 1.67, 46.62], [2.39, 4.95, 46.81], [0.3, 1.84, 46.81], [3.97, 2.63, 45.5], [1.89, 4.15, 45.5], [2.37, 2.6, 45.47], [0.29, 4.18, 45.47], [3.97, 4.95, 44.09], [1.88, 1.83, 44.09], [2.37, 4.94, 44.11], [0.28, 1.84, 44.11], [3.98, 2.62, 42.76], [1.89, 4.17, 42.76], [2.37, 2.61, 42.76], [0.28, 4.17, 42.76], [3.98, 4.95, 41.4], [1.89, 1.84, 41.4], [2.37, 4.95, 41.4], [0.28, 1.84, 41.4], [3.98, 2.62, 40.04], [1.89, 4.17, 40.04], [2.37, 2.61, 40.04], [0.28, 4.17, 40.04], [3.98, 4.95, 38.69], [1.89, 1.84, 38.69], [2.37, 4.95, 38.69], [0.28, 1.84, 38.69], [3.98, 2.62, 37.33], [1.89, 4.17, 37.33], [2.37, 2.61, 37.33], [0.28, 4.17, 37.33], [3.98, 4.96, 35.95], [1.89, 1.84, 35.98], [2.37, 4.94, 35.96], [0.29, 1.85, 35.99], [3.98, 2.64, 34.66], [1.89, 4.18, 34.61], [2.38, 2.62, 34.62], [0.29, 4.2, 34.58], [3.99, 4.99, 33.14], [1.9, 1.8, 33.24], [2.38, 4.94, 33.19], [0.31, 1.82, 33.32], [3.88, 2.7, 32.21], [1.82, 4.0, 32.06], [2.41, 2.58, 31.91], [0.31, 4.06, 31.84]], "largest_force_eV_per_A": 0.065}, "run_times": ["structure search with the learned potential PET-MAD and D3 (216 atoms): 600 s on 16 vCPUs (AMD EPYC).", "r²SCAN+rVV10 potentials and edges of a bulk crystal in our DFT code, 2 runs (4 to 9 atoms): 3 to 7 s each on 16 vCPUs (AMD EPYC).", "HSE06 band edges of a bulk crystal in our DFT code, 2 runs (4 to 9 atoms): 4 to 9 s each on 16 vCPUs (AMD EPYC).", "r²SCAN+rVV10 relaxation of a slab in our DFT code, 7 runs (72 to 216 atoms): 99 to 2,734 s each on 16 vCPUs (AMD EPYC, Intel Xeon).", "r²SCAN+rVV10 single point of a slab in our DFT code, 7 runs (72 to 216 atoms): 60 to 388 s each on 16 vCPUs (AMD EPYC, Intel Xeon)."]}